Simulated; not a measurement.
{"material": "I-4 Cu₂ZnSnS₄(001) on R-3 BaSnF₆(10-10)", "family": "junctions of semiconductors and insulators", "design": {"substrate": "BaSnF6", "film": "Cu2ZnSnS4", "fit": 1}, "method": "One abrupt interface between two stoichiometric slabs in vacuum, at 0 K, with the film strained to the substrate. Indices are on the axes of each space group's standard setting. Each crystal was relaxed beforehand in r²SCAN+rVV10 in VASP. The learned potential PET-MAD ranked its faces and endings, and with D3 chose the arrangement, and but for magnetic metals and some other magnets set the film's thinning and inner displacements and each slab's far face, which DFT holds as they are. r²SCAN+rVV10 in our DFT code (PAW, 480 eV, dipole correction) relaxed up to 6 Å on each side of the interface, and the same atoms of each slab alone, for up to three pairs of endings. The values are those of the pair with the highest work of separation less the cost of its two cuts, which is the potential's less what the bare slabs gain in DFT. Band edges are those of the unstrained bulk crystals in HSE06, plus any spin–orbit shift from r²SCAN in VASP, lined up by the atoms' potentials in each slab's middle, and followed to the interface along any field there.", "check_against_measurements": {"summary": "The valence offsets were compared with published measurements on 103 pairs, whatever face was measured, and the conduction offsets on 40, many of them derived from measured gaps. They were 0.91 and 0.93 eV off (root mean square). Half of the valence offsets were within 0.38 eV, but 19 missed by over 1 eV, and the worst by 3.9 eV. Sorted afterwards, those with a face that is said to be made neutral by a partly filled plane, or with a warning of a field, did no better than predicting no change, and those with a gap of over 6 eV were about 1.2 eV off. The work and the dipole are unchecked. About a fifth of the library was added after this comparison: most of its magnets, ordered alloys and semimetals, every crystal of over 24 atoms, and those with Pr, Nd or a noble gas.", "properties": {"valence offset": {"bar": "missed, with a mean error in a change of 0.92 eV, against a bar of 0.35 and 1.76 for predicting no change", "least_change_taken_as_resolved": "0.95 eV"}, "conduction offset": {"bar": "missed, with a mean error in a change of 0.70 eV, against a bar of 0.35 and 1.42 for predicting no change", "least_change_taken_as_resolved": "0.95 eV"}}}, "warnings": ["Nothing tests how far the two crystals would react in time, or whether this interface could be grown. Other faces, endings or oxygen contents can give very different values."], "caution": "Some of these results are doubtful; see the notes after them.", "substrate": {"formula": "BaSnF6", "space_group": "R-3", "lattice_lengths_A": [7.32, 7.32, 7.318], "face": "(10-10)", "cells_in_the_ending": 1, "outer_planes_before_relaxing": "F, F at 0.4 Å, F at 1.1 Å, BaSn at 1.5 Å (the cut goes through a plane of F₂, and leaves it partly filled, with F)", "on_the_relaxed_bare_face": "each element's outermost atom lies at a depth of 0.0 Å for F, 1.4 Å for Sn and 1.6 Å for Ba", "hse06_gap_eV": 7.75, "r2scan_rvv10_gap_without_spin_orbit_coupling_eV": 6.27, "spin_orbit_coupling_included": true, "bare_ionisation_energy_eV": 11.16, "bare_electron_affinity_eV": 3.41}, "film": {"formula": "Cu2ZnSnS4", "space_group": "I-4", "lattice_lengths_A": [5.396, 5.396, 10.769], "face": "(001)", "cells_in_the_ending": 2, "outer_planes_before_relaxing": "CuZn, S₄ at 1.3 Å, Cu₂Sn₂ at 2.7 Å", "on_the_relaxed_bare_face": "each element's outermost atom lies at a depth of 0.0 Å for Cu, 0.1 Å for S, 0.1 Å for Zn and 1.6 Å for Sn", "note": "The lattice lengths are the unstrained crystal's, and the bare levels the strained film's.", "hse06_gap_eV": 1.33, "r2scan_rvv10_gap_without_spin_orbit_coupling_eV": 0.49, "spin_orbit_coupling_included": true, "bare_ionisation_energy_eV": 5.6, "bare_electron_affinity_eV": 4.27}, "fit": "2 cells of Cu₂ZnSnS₄(001) on 1 of BaSnF₆(10-10), with [1-10] along [0001], in 53.6 Å² and 152 atoms; the film is strained by −4.1% and −4.1% in the plane and +5.4% along its normal", "values": {"valence_offset_eV": 6.29, "conduction_offset_eV": -0.14, "work_of_separation_J_per_m2": 0.34, "shortest_distance_across_A": 2.13, "interface_dipole_eV": 0.72, "alignment": "between types I and II, as the two conduction edges are nearly level"}, "standard_errors": {}, "definitions": {"valence_offset_eV": "The film's valence edge less the substrate's.", "conduction_offset_eV": "The film's conduction edge less the substrate's.", "work_of_separation_J_per_m2": "The energy to part the interface into two relaxed slabs, with the film still strained.", "shortest_distance_across_A": "The shortest distance between an atom of the substrate and one of the film.", "interface_dipole_eV": "How far joining raises the film's levels against the substrate's, from where a common vacuum level puts them."}, "search": ["the learned potential PET-MAD, with D3's dispersion, relaxed 64 placings of 2 pairs of endings, and has a work of separation of 0.52 J/m² for this one", "BaSnF₆ ends, before relaxing and in one cell of its face, in F, F at 0.4 Å, F at 1.1 Å, BaSn at 1.5 Å (the cut goes through a plane of F₂, and leaves it partly filled, with F)", "Cu₂ZnSnS₄(001) is made neutral by a partly filled outer plane, and ends, before relaxing and in 2 cells of its face, in CuZn, S₄ at 1.3 Å, Cu₂Sn₂ at 2.7 Å"], "other_endings": ["in the same DFT with Cu₂ZnSnS₄ ending in CuSn, S₄ at 1.4 Å, Cu₂Zn₂ at 2.7 Å, which ranks 0.12 J/m² behind: valence offset +5.76 eV, conduction offset −0.66 eV, dipole −0.41 eV and work of separation 0.37 J/m², with a bare ionisation energy of 5.00 eV for Cu₂ZnSnS₄ and Sn–F nearest across (its joined cell's furthest atom, of Cu, moved 1.11 Å; less sure, for a field in a slab, next to no gap in the joined cell, states deep in a bare slab's gap and a rearranged bare slab)"], "bonding": "shortest distance across 2.13 Å (Zn–F, the film's atom first); contacts within 1.17 times their covalent radii and 0.7 Å of both atoms' shortest: Cu–Ba 1.9 per nm² at 3.68 Å", "structure": {"cell_A": [[7.318, 0.0, 0.0], [0.0, 7.32, 0.0], [0.0, 0.0, 61.44]], "symbols": "F F F Ba Sn F F F F F F Ba Sn F F F F F F Ba Sn F F F F F F Ba Sn F F F F F F Ba Sn F F F F F F Ba Sn F F F F F F Ba Sn F F F F F F Ba Sn F F F F F F Ba Sn F F F Cu Zn S S S S Cu Sn Cu Sn S S S S Cu Zn Cu Zn S S S S Cu Sn Cu Sn S S S S Cu Zn Cu Zn S S S S Cu Sn Cu Sn S S S S Cu Zn Cu Zn S S S S Cu Sn Cu Sn S S S S Cu Zn Cu Zn S S S S Cu Sn Cu Sn S S S S Cu Zn", "substrate_atoms": 72, "positions_from_the_learned_potential_A": [[4.75, 7.03, 6.64], [0.14, 1.07, 6.99], [0.07, 5.91, 7.71], [2.41, 7.28, 8.23], [6.12, 0.06, 8.02], [4.87, 1.55, 8.49], [7.18, 3.29, 8.82], [2.46, 4.73, 9.04], [4.92, 6.19, 9.12], [7.25, 0.45, 9.62], [2.41, 2.18, 9.7], [4.91, 3.66, 10.26], [1.2, 3.68, 10.18], [0.05, 5.21, 10.67], [2.44, 6.92, 10.89], [4.85, 1.09, 11.27], [0.04, 2.61, 11.39], [2.48, 4.05, 11.65], [4.88, 5.83, 11.97], [7.3, 0.03, 12.34], [3.65, 0.0, 12.4], [2.43, 1.5, 12.77], [4.87, 3.24, 13.0], [0.01, 4.75, 13.39], [2.43, 6.23, 13.49], [4.89, 0.42, 13.88], [0.01, 2.16, 14.11], [2.44, 3.66, 14.5], [6.1, 3.66, 14.5], [4.87, 5.16, 14.89], [7.31, 6.9, 15.12], [2.45, 1.09, 15.51], [4.87, 2.57, 15.61], [0.01, 4.08, 15.99], [2.45, 5.82, 16.22], [4.88, 0.0, 16.61], [1.22, 0.0, 16.61], [7.31, 1.5, 17.0], [2.43, 3.24, 17.23], [4.89, 4.75, 17.62], [7.31, 6.23, 17.72], [2.45, 0.42, 18.11], [4.89, 2.16, 18.34], [7.32, 3.66, 18.73], [3.66, 3.66, 18.73], [2.43, 5.16, 19.11], [4.87, 6.9, 19.34], [0.01, 1.09, 19.73], [2.43, 2.57, 19.83], [4.89, 4.08, 20.22], [0.0, 5.81, 20.51], [2.43, 7.31, 20.76], [6.1, 0.0, 20.82], [4.87, 1.49, 21.27], [7.3, 3.26, 21.64], [2.42, 4.71, 21.87], [4.88, 6.26, 21.97], [7.28, 0.41, 22.37], [2.44, 2.08, 22.63], [4.88, 3.68, 22.86], [1.29, 3.63, 23.08], [0.08, 5.12, 23.61], [2.43, 6.82, 23.61], [4.95, 1.16, 24.19], [0.06, 2.57, 24.25], [2.62, 4.05, 24.44], [4.92, 5.77, 24.66], [0.05, 0.06, 24.99], [3.67, 7.25, 25.06], [2.43, 1.36, 25.52], [2.5, 6.27, 26.38], [4.9, 0.03, 26.65], [0.0, 2.98, 54.8], [3.49, 6.63, 54.66], [2.08, 3.12, 54.6], [5.25, 2.79, 54.56], [5.58, 6.56, 54.52], [1.32, 6.68, 54.49], [1.65, 4.82, 53.11], [1.56, 1.34, 53.02], [5.2, 1.01, 53.1], [5.38, 4.6, 53.02], [7.3, 4.8, 51.55], [6.98, 1.11, 51.55], [3.52, 1.15, 51.59], [3.41, 4.76, 51.6], [3.48, 2.97, 50.22], [7.13, 2.95, 50.18], [7.14, 6.62, 50.21], [3.47, 6.62, 50.22], [5.28, 3.05, 48.83], [1.68, 2.86, 48.83], [1.62, 6.71, 48.83], [5.34, 6.52, 48.83], [5.31, 4.78, 47.37], [5.31, 1.12, 47.37], [1.65, 1.12, 47.37], [1.65, 4.78, 47.37], [3.57, 4.81, 45.9], [3.38, 1.09, 45.91], [7.23, 1.15, 45.9], [7.04, 4.75, 45.91], [7.14, 2.96, 44.53], [3.48, 2.95, 44.53], [3.48, 6.62, 44.53], [7.14, 6.61, 44.53], [1.62, 3.05, 43.15], [5.34, 2.86, 43.15], [5.28, 6.71, 43.15], [1.68, 6.52, 43.15], [1.65, 4.78, 41.69], [1.65, 1.12, 41.69], [5.31, 1.12, 41.69], [5.31, 4.78, 41.69], [7.23, 4.81, 40.23], [7.04, 1.09, 40.23], [3.57, 1.15, 40.23], [3.38, 4.75, 40.23], [3.48, 2.96, 38.86], [7.14, 2.95, 38.85], [7.14, 6.62, 38.86], [3.48, 6.61, 38.85], [5.28, 3.05, 37.48], [1.68, 2.86, 37.48], [1.62, 6.71, 37.48], [5.34, 6.52, 37.48], [5.31, 4.78, 36.02], [5.31, 1.12, 36.02], [1.65, 1.12, 36.02], [1.65, 4.78, 36.02], [3.57, 4.81, 34.55], [3.38, 1.09, 34.56], [7.23, 1.15, 34.55], [7.04, 4.75, 34.56], [7.14, 2.95, 33.2], [3.48, 2.95, 33.16], [3.48, 6.61, 33.16], [7.14, 6.61, 33.15], [1.61, 3.18, 31.85], [5.35, 2.75, 31.85], [5.28, 6.6, 31.78], [1.68, 6.62, 31.79], [1.63, 4.92, 30.28], [1.59, 1.28, 30.36], [5.34, 1.0, 30.3], [5.38, 4.63, 30.32], [7.24, 4.52, 28.8], [7.05, 1.38, 28.82], [3.52, 1.37, 28.96], [3.44, 4.57, 28.91], [7.15, 6.61, 28.79], [3.5, 6.64, 28.19]], "relaxed_positions_A": [[4.75, 7.03, 6.64], [0.14, 1.07, 6.99], [0.07, 5.91, 7.71], [2.41, 7.28, 8.23], [6.12, 0.06, 8.02], [4.87, 1.55, 8.49], [7.18, 3.29, 8.82], [2.46, 4.73, 9.04], [4.92, 6.19, 9.12], [7.25, 0.45, 9.62], [2.41, 2.18, 9.7], [4.91, 3.66, 10.26], [1.2, 3.68, 10.18], [0.05, 5.21, 10.67], [2.44, 6.92, 10.89], [4.85, 1.09, 11.27], [0.04, 2.61, 11.39], [2.48, 4.05, 11.65], [4.88, 5.83, 11.97], [7.3, 0.03, 12.34], [3.65, 0.0, 12.4], [2.43, 1.5, 12.77], [4.87, 3.24, 13.0], [0.01, 4.75, 13.39], [2.43, 6.23, 13.49], [4.89, 0.42, 13.88], [0.01, 2.16, 14.11], [2.44, 3.66, 14.5], [6.1, 3.66, 14.5], [4.87, 5.16, 14.89], [7.31, 6.9, 15.12], [2.45, 1.09, 15.51], [4.87, 2.57, 15.61], [0.01, 4.08, 15.99], [2.45, 5.82, 16.22], [4.88, 0.0, 16.61], [1.22, 0.0, 16.61], [7.31, 1.5, 17.0], [2.43, 3.24, 17.23], [4.89, 4.75, 17.62], [7.31, 6.23, 17.72], [2.45, 0.42, 18.11], [4.89, 2.16, 18.34], [7.32, 3.66, 18.73], [3.66, 3.66, 18.73], [2.43, 5.16, 19.11], [4.87, 6.9, 19.34], [0.01, 1.09, 19.73], [2.43, 2.57, 19.83], [4.89, 4.08, 20.22], [-0.01, 5.83, 20.47], [2.43, 7.31, 20.86], [6.09, 0.01, 20.83], [4.87, 1.51, 21.22], [7.3, 3.29, 21.58], [2.4, 4.73, 21.83], [4.87, 6.25, 21.94], [7.3, 0.41, 22.35], [2.41, 2.13, 22.57], [4.87, 3.69, 22.93], [1.26, 3.66, 23.05], [0.06, 5.16, 23.55], [2.46, 6.85, 23.59], [4.89, 1.17, 23.99], [0.02, 2.6, 24.18], [2.59, 4.07, 24.4], [4.88, 5.8, 24.62], [0.05, 0.1, 25.07], [3.69, 7.32, 25.06], [2.41, 1.43, 25.42], [2.46, 6.3, 26.28], [5.05, 0.29, 26.45], [0.0, 2.93, 54.64], [3.49, 6.58, 54.5], [2.08, 3.07, 54.43], [5.25, 2.74, 54.4], [5.58, 6.51, 54.36], [1.32, 6.63, 54.33], [1.65, 4.78, 52.95], [1.56, 1.29, 52.86], [5.2, 0.97, 52.94], [5.38, 4.55, 52.86], [7.3, 4.75, 51.39], [6.98, 1.06, 51.39], [3.52, 1.11, 51.43], [3.41, 4.72, 51.44], [3.48, 2.92, 50.05], [7.13, 2.9, 50.02], [7.14, 6.58, 50.05], [3.47, 6.57, 50.06], [5.28, 3.0, 48.67], [1.68, 2.81, 48.67], [1.62, 6.66, 48.67], [5.34, 6.47, 48.67], [5.31, 4.74, 47.21], [5.31, 1.08, 47.21], [1.65, 1.08, 47.21], [1.65, 4.74, 47.21], [3.57, 4.77, 45.74], [3.38, 1.04, 45.75], [7.23, 1.11, 45.74], [7.04, 4.7, 45.75], [7.14, 2.91, 44.37], [3.48, 2.91, 44.37], [3.48, 6.57, 44.37], [7.14, 6.57, 44.37], [1.62, 3.0, 42.99], [5.34, 2.81, 42.99], [5.28, 6.66, 42.99], [1.68, 6.47, 42.99], [1.65, 4.74, 41.53], [1.65, 1.08, 41.53], [5.31, 1.08, 41.53], [5.31, 4.74, 41.53], [7.23, 4.77, 40.07], [7.04, 1.04, 40.07], [3.57, 1.11, 40.07], [3.38, 4.7, 40.07], [3.48, 2.91, 38.7], [7.14, 2.91, 38.69], [7.14, 6.57, 38.7], [3.48, 6.57, 38.69], [5.28, 3.0, 37.32], [1.68, 2.81, 37.32], [1.62, 6.66, 37.32], [5.34, 6.47, 37.32], [5.31, 4.74, 35.86], [5.31, 1.08, 35.86], [1.65, 1.08, 35.86], [1.65, 4.74, 35.86], [3.57, 4.77, 34.39], [3.38, 1.04, 34.4], [7.23, 1.11, 34.39], [7.04, 4.7, 34.4], [7.12, 2.91, 33.04], [3.5, 2.91, 33.03], [3.48, 6.57, 33.0], [7.13, 6.56, 33.01], [1.61, 3.18, 31.72], [5.35, 2.66, 31.66], [5.27, 6.55, 31.6], [1.67, 6.58, 31.62], [1.63, 4.88, 30.1], [1.6, 1.3, 30.24], [5.39, 0.93, 30.1], [5.36, 4.56, 30.18], [7.21, 4.45, 28.62], [7.11, 1.32, 28.64], [3.52, 1.15, 28.79], [3.44, 4.31, 28.72], [7.25, 6.54, 28.65], [2.98, 6.4, 28.34]], "largest_force_eV_per_A": 0.075}, "notes_on_the_results": {"known_limit": "Our DFT code often warns that a k-mesh, which is shifted off Γ, lacks the crystal's symmetry. For 107 bulk crystals with that warning, the HSE06 gaps were within 0.1 eV of VASP's. Its effect on the slabs is untested. ", "warnings": ["BaSnF₆'s bare levels, and so the dipole, are those of its partly filled plane, and may be far from a real surface's. So may the line-up, where the crystals hardly bond.", "Cu₂ZnSnS₄'s bare levels, and so the dipole, are those of its partly filled plane, and may be far from a real surface's. So may the line-up, where the crystals hardly bond.", "The joined cell has rearranged, moving an atom of Cu in Cu₂ZnSnS₄ by 1.3 Å, and another search could end elsewhere.", "Alone, the slab of Cu₂ZnSnS₄ has rearranged, moving an atom of Zn by 1.4 Å. Its bare levels are that slab's, and the work is measured against it."]}, "run_times": ["structure search with the learned potential PET-MAD and D3 (152 atoms): 480 s on 16 vCPUs (Intel Xeon).", "r²SCAN+rVV10 potentials and edges of a bulk crystal in our DFT code, 2 runs (8 atoms): 6 to 14 s each on 16 vCPUs (AMD EPYC).", "HSE06 band edges of a bulk crystal in our DFT code, 2 runs (8 atoms): 8 to 19 s each on 16 vCPUs (AMD EPYC).", "r²SCAN+rVV10 relaxation of a slab in our DFT code, 5 runs (72 to 152 atoms): 44 to 744 s each on 16 vCPUs (AMD EPYC, Intel Xeon).", "r²SCAN+rVV10 single point of a slab in our DFT code, 5 runs (72 to 152 atoms): 46 to 436 s each on 16 vCPUs (AMD EPYC, Intel Xeon)."]}